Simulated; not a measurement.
{"formula": "La2Y2Si2O", "space_group": "I4/mmm", "property": "Bader charges", "method": {"name": "r²SCAN, with Bader's analysis of the density", "program": "our DFT code", "known_error": "In our tests on over 100 crystals, our DFT code's and VASP's mean charges of an element differed by 0.01 e in the median, and by about 0.3 e at most, in perchlorates, where our DFT code's match a calculation with all the electrons."}, "notes": ["A Bader charge is not an oxidation state: in a salt it's usually smaller, and in an alloy it also counts how the atoms share the space.", "Our own script averages the atoms' charges, and gives any maximum of the density on a bond between two like atoms of a non-metal or metalloid to those atoms.", "Electrons between the atoms, as in an electride, count as an atom's unless the density has a maximum there.", "The remaining notes are on the crystal's structure and ground state.", "r²SCAN can give a metal moments that are too large, or that the real one lacks, and can choose the wrong order."], "structure": {"cell": {"a": 4.542, "c": 16.468}, "sites": [["La", "4e", 0, 0, 0.1777], ["Y", "4c", 0, 0.5, 0], ["Si", "4e", 0, 0, 0.3737], ["O", "2a", 0, 0, 0]], "relaxed_in": "r²SCAN", "starting_structure": "a guess, made by putting other elements into another crystal's structure, and relaxing or resizing it with learned potentials"}, "values": {"mean_charges_e": {"La": 1.31, "Y": 1.64, "Si": -2.2, "O": -1.51}, "mean_basin_volumes_Å3": {"La": 26.9, "Y": 15.2, "Si": 36.4, "O": 12.9}}, "ground_state": {"method": "r²SCAN", "program": "our DFT code", "energy_above_hull_meV_per_atom": 0, "magnetic_order": "ferromagnetic"}, "run_times": {"this_property": ["Our DFT code, r²SCAN single point with Bader charges (7 atoms, 512 k-points, spin-polarised): 53 s on 4 vCPUs (AMD EPYC)."]}}